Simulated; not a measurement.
{"formula": "RbAtCl4", "space_group": "I4/mcm", "property": "relaxed structure and formation energy", "method": {"name": "r²SCAN+rVV10", "program": "our DFT code", "known_error": "On compounds with a large volume per atom in our tests, it missed measured formation enthalpies by 0.06 eV per atom and volumes by 1.7% on average."}, "notes": ["A learned potential took the relaxation's first steps, and DFT finished it. No distortion of lower symmetry was looked for, except any that an order of spins or orbitals brings, so the crystal may be unstable against one.", "The values with spin–orbit coupling rest on a further run, with no atom moved. All the others leave it out. In our tests on six compounds, our DFT code and VASP differed by 0.01 eV per atom on average in the coupling's effect on the formation energy.", "The hull is built from a list of measured and predicted phases of these elements, in the same method. Most of those were relaxed by a learned potential and then loosely by DFT, which in a few left the potential's cell as it was.", "The formation energy is relative to bcc Rb, solid At₂ (a calculated form, as the solid has never been made) and Cl₂ molecules.", "Nearly all the compounds of At from which the hull is built are copies of like elements' compounds, so a missing competing phase is likelier than usual.", "Spin–orbit coupling, left out unless a result names it, is strong in At. In our r²SCAN tests it raised four astatides' formation energies by 0.2 eV per At atom, lowered KAtF₄'s by as much, and narrowed the astatides' gaps by up to 0.9 eV.", "Astatine has no stable isotope, so this crystal is radioactive.", "The gap of a halide in r²SCAN+rVV10 is typically 25 to 35% too narrow, by our tests."], "structure": {"cell": {"a": 7.653, "c": 13.932}, "sites": [["Rb", "4a", 0, 0, 0.25], ["At", "4d", 0, 0.5, 0], ["Cl", "16l", 0.1704, 0.6704, 0.1299]], "relaxed_in": "r²SCAN+rVV10", "before_relaxation": {"source": "a guess, made by putting other elements into another crystal's structure, with its cell estimated from like compounds, by learned potentials and a fit to DFT's volumes", "space_group": "I4/mcm", "cell": {"a": 7.754, "c": 13.845}, "sites": [["Rb", "4a", 0, 0, 0.25], ["At", "4d", 0, 0.5, 0], ["Cl", "16l", 0.1718, 0.6718, 0.1282]]}}, "values": {"formation_energy_eV_per_atom": -1.167, "energy_above_hull_meV_per_atom": 0, "band_gap_eV": 2.58, "gap_is_direct": false, "least_direct_gap_eV": 2.62, "density_g_per_cm3": 3.56, "volume_Å3_per_atom": 34.0, "magnetic_order": "none", "formation_energy_with_spin_orbit_eV_per_atom": -1.205, "band_gap_with_spin_orbit_eV": 2.57, "least_direct_gap_with_spin_orbit_eV": 2.68, "dimensions_of_bonding": 3, "is_polar": false, "nearest_neighbours_Å": {"At–Cl": 2.58, "Rb–Cl": 3.3}, "neighbours": {"Rb": "8 Cl at 3.30 Å [RbCl₈ square antiprism]", "At": "4 Cl at 2.58 Å", "Cl": "1 At at 2.58 Å and 2 Rb at 3.30 Å"}, "lowest_mixture_of_other_formulas": [{"formula": "RbAtCl6", "space_group": "C2/m", "share_of_atoms": 0.667, "formation_energy_eV_per_atom": -0.979, "structure_is_by_analogy": true}, {"formula": "RbAtCl2", "space_group": "P2_1/c", "share_of_atoms": 0.333, "formation_energy_eV_per_atom": -1.348, "structure_is_by_analogy": true}], "energy_above_that_mixture_meV_per_atom": -64}, "notes_on_the_results": {"notes": ["Another structure of this formula, one built by analogy with a form of KICl₄, in space group P2_1/c, lies 40 meV per atom above the crystal.", "The relaxed crystal is itself among the listed phases, one built by analogy with a form of RbICl₄.", "No moments survive from a start with parallel spins.", "The band gap is indirect, from a point near k = (0.46, 0, 0) to the zone-boundary point k = (0, 0, 1). The least direct gap lies at the zone-boundary point k = (0, 0, 1). Here k is in the reciprocal axes of the conventional cell."]}, "run_times": {"relaxation_and_ground_state": ["The learned potential PET-MAD, first guess at the structure, which DFT may not use (12 atoms): 14 s on 4 vCPUs (AMD EPYC).", "Our DFT code, r²SCAN+rVV10 single point, 3 runs (12 atoms): from 29 s (16 k-points) to 76 s (3×3×3 k-mesh, spin-polarised) on 4 vCPUs (Intel Xeon), summing to 2.5 min.", "Our DFT code, r²SCAN+rVV10 relaxation (12 atoms, 3×3×3 k-mesh, 8 steps): 2.9 min on 4 vCPUs (Intel Xeon).", "Our DFT code, r²SCAN+rVV10 single point with band energies, 2 runs (12 atoms, 3×3×3 k-mesh): 6 s (bands at 31 k-points) and 15 s (bands at 42 k-points) on 16 vCPUs.", "Our DFT code, r²SCAN+rVV10+SOC single point with band energies (12 atoms, 16 k-points, bands at 9 k-points): 56 s on 16 vCPUs (Intel Xeon).", "Together these used 43 vCPU-minutes."]}}